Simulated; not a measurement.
{"series": "Wet etching by HF₂⁻, with 3 further water molecules: M(OH)₂(H₂O)–OM(OH)₂(H₂O)", "what_changes": "the element M", "about": "These values are gathered from the members' own records, and the series may have further members that aren't given here. A pair of members is compared in the methods that have both. The methods disagree on it if two put it in opposite orders, each by more than any stated margin, and it's otherwise too close to tell if one is within that margin. Signs are counted likewise. A percentage is null where the mean size is within the margin. Agreement between methods doesn't show that they're right.", "quantities": [{"quantity": "the free-energy barrier at 25 °C, in kJ/mol, as the largest rise from the separate reactants, their complex or an intermediate", "methods_and_checks": ["Each cluster is a free molecule, whose name gives the bond that breaks after a dash, or as atoms 1 and 2 of its SMILES, and one step's rate isn't a film's etch rate. The functionals' values are def2-TZVPD single points by PySCF 2.15.1, in SMD water unless another continuum is named, on B3LYP-D4's structures, which a learned potential proposed, and with B3LYP-D4's vibrations. Any CCSD(T) is Psi4 1.11's DLPNO, with MP2's correction to the basis limit and ωB97M-V's solvation. The separate reactants are the cluster alone, and the etchant with its waters, each at 1 mol/L but for water, which is pure. Every method's barrier is along the path whose top is the lowest found by ωB97M-V, though it may start from a minimum beside that path, and every method's highest free energy is on that same path, which needn't be the lowest by the other methods. These calculations missed their check against measurements. ωB97M-V's barriers are 13 kJ/mol (17%) off on average for molecules in water, and order 49 of 53 clearly different pairs rightly, but its differences are about as far off as the measured ones are large. Against films' etch rates it's 27 kJ/mol (30%) off for Si, Ge and their compounds, and 44 (54%) too low for metals' oxides. It orders only 24 of 35 clear pairs of films rightly, and wrongly makes nitride faster than silica in dilute HF, and Ge slower than Si in H₂O₂.", "A metal starts with at most four neighbours here, fewer than it has in many solids, and so may react far more easily than its film. Its levels include its uptake of water, which is taken to be fast, so they aren't like for like with a nonmetal's. It can take up only the case's own few waters, which it shares with any second metal, so it may still have too few."], "members": [{"member": "Ga(OH)₂(H₂O)–OGa(OH)₂(H₂O)", "note": "Binding first. The cluster's form has OH(Ga) and OH(Ga)(Ga) in place of the named form's O(Ga)(Ga) and OH₂(Ga), since none was found that is clearly lower by ωB97M-V.", "ωB97M-V": 20.6, "PBE0-D3(BJ)": 18.4, "r²SCAN-D4": 22.0, "LC-ωPBE-D3(BJ)": 26.2, "ωB97M-V in C-PCM": 20.3}, {"member": "In(OH)₂(H₂O)–OIn(OH)₂(H₂O)", "note": "Binding first. The cluster's form has OH(In) and OH(In)(In) in place of the named form's O(In)(In) and OH₂(In), since none was found that is clearly lower by ωB97M-V.", "ωB97M-V": 35.0, "PBE0-D3(BJ)": 36.7, "r²SCAN-D4": 35.4, "LC-ωPBE-D3(BJ)": 35.4, "ωB97M-V in C-PCM": 42.3}, {"member": "Sc(OH)₂(H₂O)–OSc(OH)₂(H₂O)", "note": "Binding first. The cluster's form has OH(Sc) and OH(Sc)(Sc) in place of the named form's O(Sc)(Sc) and OH₂(Sc), since none was found that is clearly lower by ωB97M-V.", "ωB97M-V": 56.1, "PBE0-D3(BJ)": 49.9, "ωB97M-V in C-PCM": 64.1}, {"member": "Y(OH)₂(H₂O)–OY(OH)₂(H₂O)", "note": "Binding first. The cluster's form has OH(Y) and OH(Y)(Y) in place of the named form's O(Y)(Y) and OH₂(Y), since none was found that is clearly lower by ωB97M-V.", "ωB97M-V": 40.1, "PBE0-D3(BJ)": 30.6, "r²SCAN-D4": 31.8, "LC-ωPBE-D3(BJ)": 35.5, "ωB97M-V in C-PCM": 59.5}]}, {"quantity": "the path's highest free energy above the separate reactants at 25 °C, in kJ/mol", "methods_and_checks": ["Each cluster is a free molecule, whose name gives the bond that breaks after a dash, or as atoms 1 and 2 of its SMILES, and one step's rate isn't a film's etch rate. The functionals' values are def2-TZVPD single points by PySCF 2.15.1, in SMD water unless another continuum is named, on B3LYP-D4's structures, which a learned potential proposed, and with B3LYP-D4's vibrations. Any CCSD(T) is Psi4 1.11's DLPNO, with MP2's correction to the basis limit and ωB97M-V's solvation. The separate reactants are the cluster alone, and the etchant with its waters, each at 1 mol/L but for water, which is pure. Every method's barrier is along the path whose top is the lowest found by ωB97M-V, though it may start from a minimum beside that path, and every method's highest free energy is on that same path, which needn't be the lowest by the other methods. These calculations missed their check against measurements. ωB97M-V's barriers are 13 kJ/mol (17%) off on average for molecules in water, and order 49 of 53 clearly different pairs rightly, but its differences are about as far off as the measured ones are large. Against films' etch rates it's 27 kJ/mol (30%) off for Si, Ge and their compounds, and 44 (54%) too low for metals' oxides. It orders only 24 of 35 clear pairs of films rightly, and wrongly makes nitride faster than silica in dilute HF, and Ge slower than Si in H₂O₂.", "A metal starts with at most four neighbours here, fewer than it has in many solids, and so may react far more easily than its film. Its levels include its uptake of water, which is taken to be fast, so they aren't like for like with a nonmetal's. It can take up only the case's own few waters, which it shares with any second metal, so it may still have too few."], "members": [{"member": "Ga(OH)₂(H₂O)–OGa(OH)₂(H₂O)", "ωB97M-V": 14.3, "PBE0-D3(BJ)": 18.4, "r²SCAN-D4": -1.9, "LC-ωPBE-D3(BJ)": 26.2, "ωB97M-V in C-PCM": -4.5}, {"member": "In(OH)₂(H₂O)–OIn(OH)₂(H₂O)", "ωB97M-V": -24.5, "PBE0-D3(BJ)": -4.9, "r²SCAN-D4": -41.7, "LC-ωPBE-D3(BJ)": -9.6, "ωB97M-V in C-PCM": -56.7}, {"member": "Sc(OH)₂(H₂O)–OSc(OH)₂(H₂O)", "ωB97M-V": -43.6, "PBE0-D3(BJ)": -18.5, "r²SCAN-D4": -46.3, "LC-ωPBE-D3(BJ)": -28.1, "ωB97M-V in C-PCM": -72.7}, {"member": "Y(OH)₂(H₂O)–OY(OH)₂(H₂O)", "ωB97M-V": -55.8, "PBE0-D3(BJ)": -38.3, "r²SCAN-D4": -62.3, "LC-ωPBE-D3(BJ)": -45.4, "ωB97M-V in C-PCM": -117.0}], "agreement": {"margin": 4.0, "all methods": {"on_each_member's_sign": {"agree": 3, "disagree": 1}, "on_each_pair's_order": {"agree": 6, "disagree": 0}}, "PBE0-D3(BJ) against ωB97M-V": {"on_each_member's_sign": {"agree": 4, "disagree": 0}, "on_each_pair's_order": {"agree": 6, "disagree": 0}, "mean_difference": 16.6, "mean_absolute_difference_as_percent_of_the_mean_size": 48.0, "mean_absolute_difference_in_changes_between_members_as_percent_of_their_mean_size": 28.4}, "r²SCAN-D4 against ωB97M-V": {"on_each_member's_sign": {"agree": 3, "disagree": 0, "too_close_to_tell": 1}, "on_each_pair's_order": {"agree": 6, "disagree": 0}, "mean_difference": -10.6, "mean_absolute_difference_as_percent_of_the_mean_size": 30.8, "mean_absolute_difference_in_changes_between_members_as_percent_of_their_mean_size": 23.2}, "LC-ωPBE-D3(BJ) against ωB97M-V": {"on_each_member's_sign": {"agree": 4, "disagree": 0}, "on_each_pair's_order": {"agree": 6, "disagree": 0}, "mean_difference": 13.2, "mean_absolute_difference_as_percent_of_the_mean_size": 38.1, "mean_absolute_difference_in_changes_between_members_as_percent_of_their_mean_size": 8.0}, "ωB97M-V in C-PCM against ωB97M-V": {"on_each_member's_sign": {"agree": 3, "disagree": 1}, "on_each_pair's_order": {"agree": 6, "disagree": 0}, "mean_difference": -35.3, "mean_absolute_difference_as_percent_of_the_mean_size": 102.2, "mean_absolute_difference_in_changes_between_members_as_percent_of_their_mean_size": 56.8}}}]}